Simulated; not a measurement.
{"formula": "InNb3(PO4)6", "space_group": "R3", "property": "spontaneous polarisation and its reversal", "method": {"name": "r²SCAN, by the Berry phase along a path from a relaxed non-polar structure, at 0 K", "program": "The DFT code, with our own scripts for that structure, the path, the branch and the barrier", "known_error": "The error of these figures isn't known, since our tests against measurement counted no such run."}, "notes": ["Of six far references that were found, DFT was given only the two that a learned potential, PET-OMat, chose after relaxing each itself. No value here is the potential's.", "References were sought only in the crystal's primitive cell. An antipolar order that needs a larger cell wasn't tried, and could lie far lower, even below the crystal.", "The search can miss a real ferroelectric, as in our tests it did NaNO₂, which reverses by turning its groups.", "The remaining notes are on the crystal's structure and ground state.", "In a wide-gap oxide of Ti, V, Nb, Ta, Mo or W, the gap in r²SCAN is typically 0 to 15% below the measured edge of absorption, by our tests."], "caution": "Some of these results are doubtful; see the notes after them.", "values": {"spontaneous_polarisation_μC_per_cm2": null, "switching_barrier_upper_bound_meV_per_atom": null, "polar_well_depth_upper_bound_meV_per_atom": null, "ideal_switching_field_upper_bound_MV_per_cm": null}, "structure": {"cell": {"a": 8.691, "c": 22.374}, "sites": [["In", "3a", 0, 0, 0.0006], ["Nb", "3a", 0, 0, 0.2186], ["Nb", "3a", 0, 0, 0.5009], ["Nb", "3a", 0, 0, 0.7171], ["P", "9b", 0.0019, 0.7181, 0.1087], ["P", "9b", 0.0557, 0.3835, 0.2763], ["O", "9b", 0.0058, 0.8136, 0.4545], ["O", "9b", 0.0174, 0.1902, 0.2689], ["O", "9b", 0.0531, 0.8432, 0.7647], ["O", "9b", 0.0616, 0.8389, 0.0558], ["O", "9b", 0.1588, 0.4811, 0.2199], ["O", "9b", 0.1594, 0.6874, 0.8322], ["O", "9b", 0.1704, 0.4431, 0.6143], ["O", "9b", 0.1803, 0.4631, 0.3307]], "relaxed_in": "r²SCAN", "starting_structure": "a guess, made by putting other elements into another crystal's structure, and relaxing or resizing it with learned potentials"}, "ground_state": {"method": "r²SCAN", "program": "dft", "energy_above_hull_meV_per_atom": 0, "magnetic_order": "none"}, "notes_on_the_results": {"notes": ["This run failed a check, so its figures are only in these notes, as calculated, and aren't given as values. The route that was found is so long and so high that it says little of the crystal's own polarisation.", "The polarisation came out as 2.8 μC/cm², along +c. The polarisation is the change from the reference, a non-polar structure halfway to the reversed crystal, on the one branch that the Berry phase follows over 10 points of a path from there to the crystal, which are interpolated and not relaxed. It is the charge that this route carries, and one that moves other atoms, or turns whole molecules, can give another size or the opposite sign.", "Relaxed with its symmetry held, the reference has space group P-1, and came out 182 meV per atom above the crystal.", "With its own axes and origin, it has a = 8.441 Å, b = 8.642 Å, c = 9.366 Å, alpha = 64.78°, beta = 63.35° and gamma = 63.75°, with In at 1a (0, 0, 0), Nb at 1e (0.5, 0.5, 0), Nb at 2i (0.3448, 0.8253, 0.4631), P at 2i (0.0239, 0.9259, 0.2979), P at 2i (0.2994, 0.4497, 0.7754), P at 2i (0.4885, 0.1911, 0.2514), O at 2i (0.0211, 0.1894, 0.7567), O at 2i (0.0509, 0.0896, 0.1464), O at 2i (0.1319, 0.0205, 0.5466), O at 2i (0.142, 0.3823, 0.8824), O at 2i (0.2043, 0.8245, 0.3471), O at 2i (0.2559, 0.6473, 0.6601), O at 2i (0.3363, 0.3733, 0.2085), O at 2i (0.3442, 0.7739, 0.914), O at 2i (0.4195, 0.4456, 0.8688), O at 2i (0.4456, 0.0273, 0.2757), O at 2i (0.4484, 0.3427, 0.6451) and O at 2i (0.4778, 0.8279, 0.5949).", "From the reference to the crystal, the crystal's sites move along the polarisation by In −0.57, Nb1 +0.31, Nb2 −0.29, Nb3 +0.55, P1 −0.07, P2 +0.07, O1 −0.30, O2 +0.41, O3 +0.20, O4 −0.24, O5 −0.14, O6 +0.14, O7 −0.34 and O8 +0.27 Å, measured from the mean of the O atoms. The largest shift in any direction is 2.57 Å, of In.", "Barrier to reversal: at most 471 meV per atom, at 50% of the way from the crystal to the reference. The points between the two are interpolated and not relaxed, so the hump may be far smaller or absent on a better path, and another route could be easier. Without the hump, the barrier would be the reference's own height.", "No switching field is given, since the polarisation, as interpolated over 8 even steps, grows only slowly along part of the path, or falls there.", "The path has a gap at every point that was calculated, and the reference's is 1.67 eV.", "The search found only far references, which take a large shear, or a shift of over 1.2 Å for some atom or 0.56 Å as a root mean square. A real crystal may well not switch by so long a route.", "A path with a barrier of over 300 meV per atom doesn't show that a field could reverse the crystal."]}, "run_times": {"this_property": ["The learned potential PET-OMat, screening of polarisation-switching paths (34 atoms, 6 paths): 48 s on 4 vCPUs (Intel Xeon).", "r²SCAN relaxation, 4 runs (34 atoms, 3×3×3 k-mesh): from 9 s (2 steps) to 61 s (15 steps) on 16 vCPUs, summing to 2.4 min.", "r²SCAN single point, 2 runs (34 atoms, 80 k-points): 13 to 40 s each on 16 vCPUs.", "r²SCAN single point with band energies, 3 runs (34 atoms, 3×3×3 k-mesh): from 8 s (bands at 15 k-points) to 44 s (bands at 120 k-points) on 16 vCPUs, summing to 66 s.", "r²SCAN single point with Berry-phase polarisation, 10 runs (34 atoms, 4×4×4 k-mesh): 10 to 75 s each on 16 vCPUs, summing to 6.4 min.", "Together these used 2.9 vCPU-hours."]}}